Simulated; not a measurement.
{"series": "Local modes of Ge_Y–N_O in bixbyite Y₂O₃, by charge", "what_changes": "the charge", "about": "These values are gathered from the members' own records, and the series may have further members that aren't given here. A pair of members is compared in the methods that have both. The methods disagree on it if two put it in opposite orders, each by more than any stated margin, and it's otherwise too close to tell if one is within that margin. Signs are counted likewise. A percentage is null where the mean size is within the margin. Agreement between methods doesn't show that they're right.", "quantities": [{"quantity": "the harmonic wavenumber of the highest local vibrational mode of the defect's light atoms and their neighbours, in cm⁻¹", "methods_and_checks": ["Plane-wave PAW DFT in VASP, by finite displacements, in cells of 64 to 224 sites. Each method relaxes the defect itself, on one fixed lattice. A mode counts as local only outside the host's phonon bands, so a defect with none may still vibrate faster than one whose mode lies in a gap between them. Another method's value is for the mode that is highest in r²SCAN, though it may not be that method's own highest. It's r²SCAN's value times their ratio, which may be from a smaller cell or fewer k-points. A small v is a vacancy. For modes of heavier atoms, r²SCAN passed a check against 45 measured lines in semiconductors, with none in an oxide. It found no mode for one. Its harmonic values of the rest were 2.0% off on average and 9% at worst, and its changes between defects in one host were 8% off, with the right sign in 269 of the 270 that were over 3%. HSE06 was about 2% off, and PBEsol and RPBE 3 to 4% too low."], "members": [{"member": "-2", "note": "In r²SCAN it lies 13% above the host's phonon bands. The light atom with the largest share is N (80%), which is nearest to Ge at 1.85 Å and Y at 2.27 Å.", "r²SCAN": 701.0, "HSE06": 709.0, "PBEsol": 665.0, "RPBE": 665.0}, {"member": "0", "note": "In r²SCAN it lies 14% above the host's phonon bands. The light atom with the largest share is N (81%), which is nearest to Ge at 1.83 Å and Y at 2.39 Å.", "r²SCAN": 708.0, "HSE06": 711.0, "PBEsol": 679.0, "RPBE": 686.0}, {"member": "+1", "note": "In r²SCAN it lies 8% above the host's phonon bands. The light atom with the largest share is N (35%), which is nearest to Ge at 1.86 Å and Y at 2.52 Å.", "r²SCAN": 670.0, "HSE06": 677.0, "PBEsol": 643.0, "RPBE": 646.0}, {"member": "+3", "note": "In r²SCAN it lies 74% above the host's phonon bands. The light atom with the largest share is N (52%), which is nearest to O at 1.37 Å and Ge at 1.90 Å.", "r²SCAN": 1078.0, "HSE06": 1161.0, "PBEsol": 1091.0, "RPBE": 1062.0}, {"member": "+4", "note": "In r²SCAN it lies 49% above the host's phonon bands. The light atom with the largest share is N (64%), which is nearest to O at 1.45 Å and O at 1.48 Å.", "r²SCAN": 924.0, "HSE06": 987.0, "PBEsol": 918.0, "RPBE": 891.0}], "agreement": {"margin": 10.0, "all methods": {"on_each_member's_sign": {"agree": 5, "disagree": 0}, "on_each_pair's_order": {"agree": 9, "disagree": 0, "too_close_to_tell": 1}}, "HSE06 against r²SCAN": {"on_each_member's_sign": {"agree": 5, "disagree": 0}, "on_each_pair's_order": {"agree": 9, "disagree": 0, "too_close_to_tell": 1}, "mean_difference": 32.8, "mean_absolute_difference_as_percent_of_the_mean_size": 4.0, "mean_absolute_difference_in_changes_between_members_as_percent_of_their_mean_size": 20.8}, "PBEsol against r²SCAN": {"on_each_member's_sign": {"agree": 5, "disagree": 0}, "on_each_pair's_order": {"agree": 9, "disagree": 0, "too_close_to_tell": 1}, "mean_difference": -17.0, "mean_absolute_difference_as_percent_of_the_mean_size": 2.7, "mean_absolute_difference_in_changes_between_members_as_percent_of_their_mean_size": 11.6}, "RPBE against r²SCAN": {"on_each_member's_sign": {"agree": 5, "disagree": 0}, "on_each_pair's_order": {"agree": 9, "disagree": 0, "too_close_to_tell": 1}, "mean_difference": -26.2, "mean_absolute_difference_as_percent_of_the_mean_size": 3.2, "mean_absolute_difference_in_changes_between_members_as_percent_of_their_mean_size": 4.9}}}]}